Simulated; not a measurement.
{"material": "Ia-3 Pr₂O₃(110) on R-3c LaAlO₃(10-14)", "family": "junctions of semiconductors and insulators", "design": {"substrate": "LaAlO3", "film": "Pr2O3 Ia-3", "fit": 1}, "method": "One abrupt interface between two stoichiometric slabs in vacuum, at 0 K, with the film strained to the substrate. Indices are on the axes of each space group's standard setting. Each crystal was relaxed beforehand in r²SCAN+rVV10 in VASP. The learned potential PET-MAD ranked its faces and endings, and with D3 chose the arrangement, and but for magnetic metals and some other magnets set the film's thinning and inner displacements and each slab's far face, which DFT holds as they are. r²SCAN+rVV10 in our DFT code (PAW, 480 eV, dipole correction) relaxed up to 6 Å on each side of the interface, and the same atoms of each slab alone, for up to three pairs of endings. The values are those of the pair with the highest work of separation less the cost of its two cuts, which is the potential's less what the bare slabs gain in DFT. Band edges are those of the unstrained bulk crystals in HSE06, plus any spin–orbit shift from r²SCAN in VASP, lined up by the atoms' potentials in each slab's middle, and followed to the interface along any field there.", "check_against_measurements": {"summary": "The valence offsets were compared with published measurements on 103 pairs, whatever face was measured, and the conduction offsets on 40, many of them derived from measured gaps. They were 0.91 and 0.93 eV off (root mean square). Half of the valence offsets were within 0.38 eV, but 19 missed by over 1 eV, and the worst by 3.9 eV. Sorted afterwards, those with a face that is said to be made neutral by a partly filled plane, or with a warning of a field, did no better than predicting no change, and those with a gap of over 6 eV were about 1.2 eV off. The work and the dipole are unchecked. About a fifth of the library was added after this comparison: most of its magnets, ordered alloys and semimetals, every crystal of over 24 atoms, and those with Pr, Nd or a noble gas.", "properties": {"valence offset": {"bar": "missed, with a mean error in a change of 0.92 eV, against a bar of 0.35 and 1.76 for predicting no change", "least_change_taken_as_resolved": "0.95 eV"}, "conduction offset": {"bar": "missed, with a mean error in a change of 0.70 eV, against a bar of 0.35 and 1.42 for predicting no change", "least_change_taken_as_resolved": "0.95 eV"}}}, "warnings": ["The 4f electrons of Pr are held in the core, as for a trivalent atom, by pslibrary's PAW files with an added f projector that was set by agreement with VASP.", "Only those faces of Pr₂O₃ that have small cells were tried, so it may have one of lower energy.", "In real Pr₂O₃, 4f levels can lie inside this gap, which may then be narrower by over 1 eV, with a higher valence edge, and neither code has them.", "Nothing tests how far the two crystals would react in time, or whether this interface could be grown. Other faces, endings or oxygen contents can give very different values."], "caution": "Some of these results are doubtful; see the notes after them.", "substrate": {"formula": "LaAlO3", "space_group": "R-3c", "lattice_lengths_A": [5.35, 5.35, 13.066], "face": "(10-14)", "cells_in_the_ending": 1, "outer_planes_before_relaxing": "O₂, La₂Al₂O₂ at 1.3 Å, O₄ at 2.6 Å (the cut goes through a plane of O₄, and leaves it partly filled, with O₂)", "on_the_relaxed_bare_face": "each element's outermost atom lies at a depth of 0.0 Å for O, 0.9 Å for La and 1.1 Å for Al", "hse06_gap_eV": 5.24, "r2scan_rvv10_gap_without_spin_orbit_coupling_eV": 4.34, "spin_orbit_coupling_included": true, "bare_ionisation_energy_eV": 7.55, "bare_electron_affinity_eV": 2.3}, "film": {"formula": "Pr2O3", "space_group": "Ia-3", "lattice_lengths_A": [11.216, 11.216, 11.216], "face": "(110)", "cells_in_the_ending": 1, "outer_planes_before_relaxing": "PrO₃, Pr₃O₂ at 0.4 Å, O at 0.6 Å, Pr₃O₃ at 2.2 Å", "on_the_relaxed_bare_face": "each element's outermost atom lies at a depth of 0.0 Å for O and 0.1 Å for Pr", "note": "The lattice lengths are the unstrained crystal's, and the bare levels the strained film's.", "hse06_gap_eV": 5.04, "r2scan_rvv10_gap_without_spin_orbit_coupling_eV": 4.01, "spin_orbit_coupling_included": true, "bare_ionisation_energy_eV": 5.59, "bare_electron_affinity_eV": 0.55}, "fit": "1 cell of Pr₂O₃(110) on 2 of LaAlO₃(10-14), with [1-1-1] along [3-2-1-1], in 80.9 Å² and 240 atoms; the film is strained by −4.6% and −4.7% in the plane and +5.5% along its normal", "values": {"valence_offset_eV": 0.09, "conduction_offset_eV": -0.11, "work_of_separation_J_per_m2": 2.09, "shortest_distance_across_A": 1.88, "interface_dipole_eV": -1.86, "alignment": "between types I and II, as the two valence edges are nearly level"}, "standard_errors": {"work_of_separation_J_per_m2": 0.04, "valence_offset_eV": 0.02, "conduction_offset_eV": 0.02, "interface_dipole_eV": 0.04}, "definitions": {"valence_offset_eV": "The film's valence edge less the substrate's.", "conduction_offset_eV": "The film's conduction edge less the substrate's.", "work_of_separation_J_per_m2": "The energy to part the interface into two relaxed slabs, with the film still strained.", "shortest_distance_across_A": "The shortest distance between an atom of the substrate and one of the film.", "interface_dipole_eV": "How far joining raises the film's levels against the substrate's, from where a common vacuum level puts them.", "standard_errors": "Rough allowances for tied endings, a field in a slab, charge in r²SCAN's bands or a semimetal's gap on the k-mesh. They aren't statistical, and leave out the method's own error."}, "search": ["the learned potential PET-MAD, with D3's dispersion, relaxed 128 placings of 6 pairs of endings, and has a work of separation of 2.03 J/m² for this one", "LaAlO₃ ends, before relaxing and in one cell of its face, in O₂, La₂Al₂O₂ at 1.3 Å, O₄ at 2.6 Å (the cut goes through a plane of O₄, and leaves it partly filled, with O₂)", "Pr₂O₃ ends, before relaxing and in one cell of its face, in PrO₃, Pr₃O₂ at 0.4 Å, O at 0.6 Å, Pr₃O₃ at 2.2 Å", "the potential has no spin, and was given La in place of Pr"], "other_endings": ["in the same DFT with LaAlO₃ ending in O₂, La₂Al₂O₂ at 1.4 Å, O₄ at 2.7 Å (the cut goes through a plane of O₄, and leaves it partly filled, with O₂), which ranks 0.04 J/m² behind: valence offset +0.13 eV, conduction offset −0.07 eV, dipole −1.94 eV and work of separation 2.16 J/m², with a bare ionisation energy of 7.66 eV for LaAlO₃ and O–Al nearest across (its joined cell's furthest atom, of O, moved 2.54 Å; less sure, for a rearranged joined cell)", "in the same DFT with LaAlO₃ ending in O₂, La₂Al₂O₂ at 1.4 Å, O₄ at 2.7 Å (the cut goes through a plane of O₄, and leaves it partly filled, with O₂) and Pr₂O₃ ending in Pr₃O₃, PrO₃ at 0.4 Å, PrO₃ at 2.0 Å, Pr₃O₂ at 2.3 Å, which ranks 0.08 J/m² behind: valence offset +0.29 eV, conduction offset +0.09 eV, dipole −1.84 eV and work of separation 2.18 J/m², with a bare ionisation energy of 7.46 eV for LaAlO₃, a bare ionisation energy of 5.32 eV for Pr₂O₃ and O–Al nearest across (its joined cell's furthest atom, of O, moved 2.30 Å; less sure, for a rearranged joined cell)", "another pair of endings ties with the first, in this ranking or in the potential's alone, so its values could have come first"], "bonding": "shortest distance across 1.88 Å (O–Al, the film's atom first); contacts within 1.17 times their covalent radii and 0.7 Å of both atoms' shortest: O–Al 3.7 per nm² at 1.88–2.00 Å, Pr–O 16.1 per nm² at 2.43–2.98 Å, O–La 3.7 per nm² at 2.44–3.13 Å, Pr–Al 1.2 per nm² at 3.19 Å", "structure": {"cell_A": [[5.35, 7.558, 0.0], [-5.35, 7.558, 0.0], [0.0, 0.0, 51.84]], "symbols": "O O La La Al Al O O O O O O La La Al Al O O O O O O La La Al Al O O O O O O La La Al Al O O O O O O La La Al Al O O O O O O La La Al Al O O O O O O La La Al Al O O O O O O La La Al Al O O O O O O La La Al Al O O O O O O La La Al Al O O O O O O La La Al Al O O O O O O La La Al Al O O O O O O La La Al Al O O O O O O La La Al Al O O O O Pr O O O Pr Pr O O O Pr O Pr O O Pr Pr O O Pr O Pr O O O Pr Pr O O O Pr O Pr O O Pr Pr O O Pr O Pr O O O Pr Pr O O O Pr O Pr O O Pr Pr O O Pr O Pr O O O Pr Pr O O O Pr O Pr O O Pr Pr O O Pr O Pr O O O Pr Pr O O O Pr O Pr O O Pr Pr O O Pr O", "substrate_atoms": 140, "positions_from_the_learned_potential_A": [[1.68, 3.75, 6.67], [-1.68, 7.53, 6.67], [-2.68, 9.4, 7.62], [2.68, 5.62, 7.62], [5.14, 7.52, 7.76], [0.21, 11.3, 7.76], [0.04, 1.84, 7.64], [-0.03, 13.18, 7.64], [-1.44, 11.26, 8.77], [1.44, 7.48, 8.77], [-1.19, 7.56, 9.27], [1.19, 3.78, 9.27], [-0.01, 13.19, 10.37], [0.01, 9.41, 10.37], [-2.67, 11.3, 10.35], [2.67, 7.52, 10.35], [2.75, 5.63, 10.35], [-2.75, 9.41, 10.34], [1.22, 7.45, 11.57], [-1.22, 11.23, 11.56], [1.47, 3.82, 11.83], [-1.47, 7.6, 11.83], [-2.67, 9.42, 13.03], [2.67, 5.64, 13.03], [-0.0, 15.09, 13.03], [-0.0, 11.31, 13.03], [0.15, 1.86, 13.03], [-0.15, 13.2, 13.03], [-1.41, 11.21, 14.29], [1.41, 7.43, 14.29], [-1.26, 7.64, 14.44], [1.26, 3.86, 14.44], [-0.0, 13.21, 15.7], [-0.0, 9.43, 15.7], [-2.67, 11.32, 15.7], [2.67, 7.54, 15.7], [2.83, 5.65, 15.7], [-2.83, 9.43, 15.7], [1.26, 7.43, 16.96], [-1.26, 11.21, 16.96], [1.41, 3.87, 17.11], [-1.41, 7.65, 17.11], [-2.67, 9.43, 18.37], [2.67, 5.65, 18.37], [-0.0, 15.1, 18.37], [-0.0, 11.32, 18.37], [0.15, 1.88, 18.37], [-0.15, 13.21, 18.37], [-1.42, 11.27, 19.6], [1.44, 7.45, 19.59], [-1.24, 7.61, 19.79], [1.26, 3.87, 19.77], [0.01, 13.21, 20.98], [-0.02, 9.43, 21.04], [-2.67, 11.3, 21.01], [2.65, 7.57, 21.05], [2.77, 5.67, 21.08], [-2.78, 9.44, 20.93], [1.19, 7.5, 22.21], [-1.24, 11.25, 22.21], [1.41, 3.75, 22.43], [-1.47, 7.67, 22.49], [-2.69, 9.52, 23.92], [2.61, 5.61, 23.61], [-5.26, 7.56, 23.59], [-0.03, 3.74, 23.69], [0.05, 1.83, 23.78], [-0.13, 13.29, 23.59], [-1.4, 11.46, 24.81], [1.42, 7.46, 24.87], [1.68, 11.31, 6.67], [3.67, 7.53, 6.67], [2.67, 9.4, 7.62], [-2.67, 5.62, 7.62], [-0.21, 7.52, 7.76], [0.21, 3.74, 7.76], [0.04, 9.4, 7.64], [-0.03, 5.63, 7.64], [-1.44, 3.7, 8.77], [-3.91, 7.48, 8.77], [4.16, 7.56, 9.27], [1.19, 11.34, 9.27], [-0.01, 5.63, 10.37], [0.01, 1.85, 10.37], [2.68, 11.3, 10.35], [-2.68, 7.52, 10.35], [-2.6, 5.63, 10.35], [2.6, 9.41, 10.34], [-4.13, 7.45, 11.57], [-1.22, 3.67, 11.56], [1.47, 11.38, 11.83], [3.88, 7.6, 11.83], [2.67, 9.42, 13.03], [-2.67, 5.64, 13.03], [-0.0, 7.53, 13.03], [-0.0, 3.75, 13.03], [0.15, 9.42, 13.03], [-0.15, 5.64, 13.03], [-1.41, 3.65, 14.29], [-3.94, 7.43, 14.29], [4.09, 7.64, 14.44], [1.26, 11.42, 14.44], [-0.0, 5.65, 15.7], [-0.0, 1.87, 15.7], [2.67, 11.32, 15.7], [-2.67, 7.54, 15.7], [-2.52, 5.65, 15.7], [2.52, 9.43, 15.7], [-4.09, 7.43, 16.96], [-1.26, 3.65, 16.96], [1.41, 11.43, 17.11], [3.94, 7.65, 17.11], [2.67, 9.43, 18.37], [-2.67, 5.65, 18.37], [-0.0, 7.54, 18.37], [-0.0, 3.76, 18.37], [0.15, 9.43, 18.37], [-0.15, 5.65, 18.37], [-1.41, 3.68, 19.63], [-3.92, 7.43, 19.6], [4.11, 7.63, 19.83], [1.27, 11.43, 19.77], [-0.02, 5.66, 21.0], [0.02, 1.91, 21.02], [2.67, 11.32, 21.05], [-2.67, 7.57, 21.04], [-2.55, 5.66, 21.08], [2.54, 9.44, 21.02], [-4.11, 7.52, 22.23], [-1.28, 3.62, 22.31], [1.43, 11.4, 22.46], [3.85, 7.68, 22.6], [2.64, 9.5, 23.79], [-2.66, 5.67, 23.77], [-0.01, 7.54, 23.66], [-0.01, 11.39, 23.63], [0.07, 9.46, 23.67], [-0.11, 5.63, 23.53], [-1.37, 3.73, 25.04], [-4.09, 7.39, 25.04], [2.59, 7.78, 45.17], [-3.72, 9.39, 45.03], [0.82, 13.34, 44.96], [3.81, 9.69, 45.03], [2.19, 11.36, 44.93], [2.59, 3.77, 44.83], [-1.56, 5.35, 44.57], [0.94, 9.23, 44.72], [1.6, 5.77, 44.84], [-2.77, 7.35, 44.63], [-1.31, 11.3, 43.09], [-0.13, 1.84, 43.23], [3.62, 7.46, 43.09], [-1.22, 7.72, 42.89], [0.0, 5.72, 42.92], [-0.02, 13.26, 42.78], [1.23, 3.7, 42.87], [1.65, 11.47, 42.63], [0.12, 9.54, 42.5], [-4.03, 7.61, 42.59], [2.65, 3.94, 40.97], [-1.42, 5.56, 40.89], [-0.93, 2.1, 40.88], [1.4, 5.98, 40.86], [3.06, 7.59, 40.71], [-2.5, 7.58, 40.73], [1.41, 9.19, 40.53], [-0.98, 13.09, 40.55], [-1.43, 9.61, 40.56], [2.67, 11.24, 40.44], [-4.02, 7.59, 38.89], [0.07, 5.56, 38.9], [1.64, 3.67, 38.82], [1.13, 11.52, 38.64], [-0.01, 1.93, 38.59], [-0.01, 9.48, 38.59], [-1.16, 7.46, 38.55], [3.69, 7.76, 38.36], [-0.09, 13.42, 38.28], [-1.36, 3.83, 38.29], [-2.66, 7.76, 36.8], [1.41, 9.34, 36.64], [0.95, 5.87, 36.64], [-1.4, 9.8, 36.64], [2.28, 3.85, 36.51], [2.45, 11.4, 36.49], [-1.4, 12.99, 36.36], [0.96, 1.78, 36.37], [-3.93, 5.88, 36.35], [2.65, 7.46, 36.2], [-1.34, 3.8, 34.71], [-0.13, 9.36, 34.7], [-1.66, 7.45, 34.63], [4.2, 7.74, 34.46], [-0.01, 13.27, 34.41], [-0.01, 5.71, 34.41], [1.13, 11.24, 34.36], [1.65, 3.98, 34.18], [0.12, 2.06, 34.11], [1.32, 7.63, 34.1], [-2.67, 3.96, 32.61], [3.91, 5.54, 32.47], [-0.98, 9.64, 32.45], [-3.96, 6.0, 32.45], [-2.29, 7.57, 32.3], [2.88, 7.58, 32.32], [-3.96, 9.18, 32.17], [-0.96, 5.55, 32.18], [-1.43, 2.09, 32.17], [-2.7, 11.22, 32.02], [1.36, 7.53, 30.48], [0.14, 13.14, 30.42], [1.78, 11.29, 30.26], [1.16, 3.95, 30.21], [0.1, 9.51, 30.18], [-0.11, 1.99, 30.21], [4.21, 7.44, 30.12], [-1.58, 7.81, 29.88], [-0.07, 5.85, 29.88], [-1.34, 11.38, 30.13], [2.82, 7.69, 28.23], [-4.06, 9.18, 28.44], [-4.25, 6.02, 28.12], [-1.41, 2.3, 28.15], [2.25, 11.39, 27.86], [-2.71, 11.18, 28.23], [-1.36, 5.47, 27.89], [1.1, 9.13, 28.0], [1.64, 5.69, 27.89], [-2.62, 7.53, 27.69], [-0.45, 11.36, 27.59], [0.1, 1.94, 26.33], [4.0, 7.71, 26.06], [-1.23, 7.41, 25.17], [0.14, 5.66, 26.09], [-0.21, 13.2, 26.16], [1.24, 3.88, 25.06], [1.25, 11.45, 25.15], [-0.2, 9.58, 26.11], [-2.51, 9.52, 26.4]], "relaxed_positions_A": [[1.68, 3.75, 6.67], [-1.68, 7.53, 6.67], [-2.68, 9.4, 7.62], [2.68, 5.62, 7.62], [5.14, 7.52, 7.76], [0.21, 11.3, 7.76], [0.04, 1.84, 7.64], [-0.03, 13.18, 7.64], [-1.44, 11.26, 8.77], [1.44, 7.48, 8.77], [-1.19, 7.56, 9.27], [1.19, 3.78, 9.27], [-0.01, 13.19, 10.37], [0.01, 9.41, 10.37], [-2.67, 11.3, 10.35], [2.67, 7.52, 10.35], [2.75, 5.63, 10.35], [-2.75, 9.41, 10.34], [1.22, 7.45, 11.57], [-1.22, 11.23, 11.56], [1.47, 3.82, 11.83], [-1.47, 7.6, 11.83], [-2.67, 9.42, 13.03], [2.67, 5.64, 13.03], [0.0, 15.09, 13.03], [0.0, 11.31, 13.03], [0.15, 1.86, 13.03], [-0.15, 13.2, 13.03], [-1.41, 11.21, 14.29], [1.41, 7.43, 14.29], [-1.26, 7.64, 14.44], [1.26, 3.86, 14.44], [0.0, 13.21, 15.7], [0.0, 9.43, 15.7], [-2.67, 11.32, 15.7], [2.67, 7.54, 15.7], [2.83, 5.65, 15.7], [-2.83, 9.43, 15.7], [1.26, 7.43, 16.96], [-1.26, 11.21, 16.96], [1.41, 3.87, 17.11], [-1.41, 7.65, 17.11], [-2.67, 9.43, 18.37], [2.67, 5.65, 18.37], [0.0, 15.1, 18.37], [0.0, 11.32, 18.37], [0.15, 1.88, 18.37], [-0.15, 13.21, 18.37], [-1.43, 11.27, 19.59], [1.45, 7.44, 19.59], [-1.23, 7.61, 19.8], [1.25, 3.88, 19.78], [0.01, 13.21, 20.99], [-0.02, 9.43, 21.05], [-2.67, 11.3, 21.03], [2.65, 7.57, 21.06], [2.78, 5.67, 21.1], [-2.78, 9.44, 20.94], [1.18, 7.51, 22.22], [-1.22, 11.26, 22.21], [1.42, 3.75, 22.46], [-1.48, 7.68, 22.52], [-2.7, 9.51, 23.95], [2.62, 5.63, 23.63], [-5.26, 7.56, 23.62], [-0.03, 3.74, 23.72], [0.05, 1.83, 23.8], [-0.12, 13.3, 23.61], [-1.41, 11.47, 24.82], [1.42, 7.47, 24.88], [1.68, 11.31, 6.67], [3.67, 7.53, 6.67], [2.67, 9.4, 7.62], [-2.67, 5.62, 7.62], [-0.21, 7.52, 7.76], [0.21, 3.74, 7.76], [0.04, 9.4, 7.64], [-0.03, 5.63, 7.64], [-1.44, 3.7, 8.77], [-3.91, 7.48, 8.77], [4.16, 7.56, 9.27], [1.19, 11.34, 9.27], [-0.01, 5.63, 10.37], [0.01, 1.85, 10.37], [2.68, 11.3, 10.35], [-2.68, 7.52, 10.35], [-2.6, 5.63, 10.35], [2.6, 9.41, 10.34], [-4.13, 7.45, 11.57], [-1.22, 3.67, 11.56], [1.47, 11.38, 11.83], [3.88, 7.6, 11.83], [2.67, 9.42, 13.03], [-2.67, 5.64, 13.03], [0.0, 7.53, 13.03], [0.0, 3.75, 13.03], [0.15, 9.42, 13.03], [-0.15, 5.64, 13.03], [-1.41, 3.65, 14.29], [-3.94, 7.43, 14.29], [4.09, 7.64, 14.44], [1.26, 11.42, 14.44], [0.0, 5.65, 15.7], [0.0, 1.87, 15.7], [2.67, 11.32, 15.7], [-2.67, 7.54, 15.7], [-2.52, 5.65, 15.7], [2.52, 9.43, 15.7], [-4.09, 7.43, 16.96], [-1.26, 3.65, 16.96], [1.41, 11.43, 17.11], [3.94, 7.65, 17.11], [2.67, 9.43, 18.37], [-2.67, 5.65, 18.37], [0.0, 7.54, 18.37], [0.0, 3.76, 18.37], [0.15, 9.43, 18.37], [-0.15, 5.65, 18.37], [-1.42, 3.68, 19.63], [-3.92, 7.42, 19.61], [4.12, 7.63, 19.84], [1.26, 11.43, 19.79], [-0.02, 5.66, 21.02], [0.02, 1.91, 21.03], [2.68, 11.32, 21.06], [-2.67, 7.57, 21.06], [-2.55, 5.66, 21.1], [2.54, 9.44, 21.03], [-4.11, 7.53, 22.24], [-1.27, 3.62, 22.32], [1.44, 11.41, 22.49], [3.85, 7.68, 22.62], [2.65, 9.48, 23.83], [-2.66, 5.66, 23.78], [-0.01, 7.55, 23.68], [-0.01, 11.39, 23.64], [0.07, 9.47, 23.7], [-0.11, 5.64, 23.56], [-1.38, 3.74, 25.06], [-4.08, 7.39, 25.07], [2.6, 7.78, 45.08], [-3.72, 9.39, 44.94], [0.82, 13.34, 44.87], [3.81, 9.69, 44.94], [2.2, 11.36, 44.84], [2.59, 3.77, 44.74], [-1.55, 5.35, 44.48], [0.94, 9.23, 44.63], [1.6, 5.77, 44.75], [-2.77, 7.35, 44.54], [-1.31, 11.3, 43.01], [-0.12, 1.84, 43.14], [3.63, 7.46, 43.0], [-1.22, 7.72, 42.8], [0.0, 5.72, 42.83], [-0.01, 13.26, 42.69], [1.23, 3.7, 42.78], [1.65, 11.47, 42.54], [0.12, 9.55, 42.41], [-4.03, 7.61, 42.51], [2.65, 3.94, 40.88], [-1.42, 5.56, 40.8], [-0.93, 2.1, 40.79], [1.4, 5.98, 40.77], [3.06, 7.59, 40.62], [-2.5, 7.58, 40.65], [1.41, 9.19, 40.44], [-0.98, 13.09, 40.46], [-1.43, 9.61, 40.47], [2.68, 11.24, 40.35], [-4.01, 7.59, 38.81], [0.08, 5.56, 38.81], [1.64, 3.67, 38.73], [1.13, 11.52, 38.55], [-0.01, 1.93, 38.5], [-0.01, 9.48, 38.5], [-1.16, 7.46, 38.46], [3.69, 7.76, 38.27], [-0.09, 13.42, 38.19], [-1.35, 3.83, 38.2], [-2.66, 7.76, 36.71], [1.41, 9.34, 36.56], [0.95, 5.87, 36.55], [-1.4, 9.8, 36.56], [2.28, 3.85, 36.42], [2.45, 11.4, 36.4], [-1.4, 12.99, 36.27], [0.96, 1.79, 36.28], [-3.93, 5.88, 36.26], [2.65, 7.46, 36.11], [-1.34, 3.8, 34.63], [-0.13, 9.36, 34.61], [-1.66, 7.45, 34.55], [4.2, 7.74, 34.37], [-0.01, 13.27, 34.32], [-0.01, 5.71, 34.32], [1.13, 11.24, 34.27], [1.65, 3.98, 34.1], [0.12, 2.06, 34.03], [1.32, 7.63, 34.01], [-2.67, 3.96, 32.52], [3.91, 5.54, 32.38], [-0.98, 9.64, 32.36], [-3.96, 6.0, 32.37], [-2.29, 7.58, 32.21], [2.88, 7.58, 32.23], [-3.96, 9.18, 32.08], [-0.96, 5.55, 32.09], [-1.43, 2.09, 32.08], [-2.7, 11.22, 31.93], [1.37, 7.55, 30.43], [0.1, 13.12, 30.4], [1.75, 11.28, 30.24], [1.15, 3.96, 30.16], [0.07, 9.51, 30.14], [-0.09, 1.98, 30.16], [4.21, 7.44, 30.05], [-1.59, 7.81, 29.83], [-0.06, 5.87, 29.84], [-1.36, 11.37, 30.06], [2.81, 7.73, 28.21], [-4.04, 9.18, 28.38], [-4.26, 6.04, 28.1], [-1.4, 2.31, 28.13], [2.21, 11.4, 27.9], [-2.71, 11.18, 28.19], [-1.36, 5.47, 27.89], [1.08, 9.13, 27.96], [1.69, 5.7, 27.83], [-2.61, 7.52, 27.66], [-0.42, 11.39, 27.61], [0.09, 1.93, 26.34], [3.98, 7.69, 26.03], [-1.22, 7.42, 25.22], [0.12, 5.66, 26.1], [-0.2, 13.21, 26.16], [1.23, 3.87, 25.1], [1.25, 11.45, 25.19], [-0.19, 9.61, 26.11], [-2.5, 9.53, 26.38]], "largest_force_eV_per_A": 0.017}, "notes_on_the_results": {"warnings": ["LaAlO₃'s bare levels, and so the dipole, are those of its partly filled plane, and may be far from a real surface's. So may the line-up, where the crystals hardly bond.", "The joined cell has rearranged, moving an atom of O in Pr₂O₃ by 2.5 Å, and another search could end elsewhere."]}, "run_times": ["structure search with the learned potential PET-MAD and D3 (240 atoms): 1,989 s on 16 vCPUs (AMD EPYC).", "r²SCAN+rVV10 potentials and edges of a bulk crystal in our DFT code, 2 runs (10 to 40 atoms): 9 to 12 s each on 16 vCPUs (AMD EPYC, Intel Xeon).", "HSE06 band edges of a bulk crystal in our DFT code (10 atoms): 6 s on 16 vCPUs (AMD EPYC).", "HSE06 band edges of a bulk crystal in our DFT code (40 atoms): 119 s on 60 vCPUs (AMD EPYC).", "r²SCAN+rVV10 relaxation of a slab in our DFT code, 8 runs (100 to 240 atoms): 95 to 882 s each on 16 vCPUs (Intel Xeon).", "r²SCAN+rVV10 single point of a slab in our DFT code, 3 runs (240 atoms): 288 to 319 s each on 60 vCPUs (Intel Xeon).", "r²SCAN+rVV10 single point of a slab in our DFT code, 5 runs (100 to 140 atoms): 151 to 182 s each on 16 vCPUs (AMD EPYC, Intel Xeon)."]}